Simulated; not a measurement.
{"material": "A monolayer of AgBiP₂S₆, of CuInP₂S₆'s type, with 180° walls", "method": "Plane-wave PAW DFT in VASP, with static nuclei and no spin or spin–orbit coupling, for a free-standing layer. The layer's type of structure is assumed, and it may never have been made in that form. Stripes of the two polarities, with two uncharged walls along the first lattice vector, are relaxed in PBEsol and LDA, each on its own uniform layer's lattice, at 400 eV and 5×2 k-points in the wider cell. The starts aren't shaken, so a wall may be at a minimum or at the top of its barrier to motion, and no reconstruction was searched for. The FFT grids are set by hand, so that compared runs share them, and VASP warns wherever one is under its accurate size.", "definitions": "The cell is hexagonal, with 10 atoms. The polar shift is the height of the mobile ion (Cu or Ag) over the middle of the chalcogens' two planes. A wall's energy is half the stripes' over the uniform layer's in the same cell, per length, and is negative if stripes are preferred. The stripes' stray fields and the layer's bending add to it, so it goes on changing with their width. It's a lone wall's only where the stripes reach nearly the whole uniform shift. Its width is twice the uniform shift over the steepest gradient between rows, and so can't be much under their spacing.", "known_errors": ["These walls weren't checked against measurements. Their energy follows the depth of the polar well, which differs widely between the methods."], "doubts": ["Some of these results are doubtful; see the notes after them."], "walls that start between two rows of mobile ions, in a period of 2 cells": {"the_stripes_vanish_in": ["PBEsol"], "they_relax_to_another_form": {"change": "The layer buckles, and mobile ions leave their usual sites or the other metal gains a seventh neighbour.", "its_energy_over_the_uniform_layer's_meV_per_cell": {"LDA": 12.6}}}, "walls that start between two rows of mobile ions, in a period of 4 cells": {"they_relax_to_another_form": {"change": "The layer buckles, and mobile ions leave their usual sites or the other metal gains a seventh neighbour.", "its_energy_over_the_uniform_layer's_meV_per_cell": {"PBEsol": -5.9, "LDA": -8.4}}}, "notes_on_the_results": {"doubts": ["In PBEsol and LDA the wider stripes relax to another form, so no wall is given for those.", "No result for r²SCAN+rVV10: The layer has no polar well, and so no wall."]}, "run_times": ["r²SCAN+rVV10 relaxation in VASP, 3 runs (10 atoms): 280 to 1,878 s each on 16 vCPUs (AMD EPYC).", "r²SCAN+rVV10 relaxation in VASP (10 atoms): 419 s on 8 vCPUs (AMD EPYC).", "PBEsol relaxation in VASP (10 atoms): 1,486 s on 8 vCPUs (AMD EPYC).", "PBEsol relaxation in VASP, 4 runs (10 to 20 atoms): 142 to 1,804 s each on 16 vCPUs (AMD EPYC, Intel Xeon).", "PBEsol relaxation in VASP, 4 runs (40 atoms): 296 to 2,014 s each on 32 vCPUs (AMD EPYC).", "LDA relaxation in VASP (10 atoms): 1,188 s on 8 vCPUs (AMD EPYC).", "LDA relaxation in VASP, 4 runs (10 to 20 atoms): 175 to 1,837 s each on 16 vCPUs (AMD EPYC, Intel Xeon).", "LDA relaxation in VASP, 5 runs (40 atoms): 297 to 1,986 s each on 32 vCPUs (AMD EPYC, Intel Xeon)."]}